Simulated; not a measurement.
{"formula": "CaNi2In9", "space_group": "P6/mmm", "property": "Bader charges", "method": {"name": "r²SCAN, with Bader's analysis of the density", "program": "our DFT code", "known_error": "In our tests on over 100 crystals, our DFT code's and VASP's mean charges of an element differed by 0.01 e in the median, and by about 0.3 e at most, in perchlorates, where our DFT code's match a calculation with all the electrons."}, "notes": ["Sites are numbered by element in the order of the structure's list, and are given only where an element's atoms differ by 0.05 e or more.", "A Bader charge is not an oxidation state: in a salt it's usually smaller, and in an alloy it also counts how the atoms share the space.", "Our own script averages the atoms' charges, and gives any maximum of the density on a bond between two like atoms of a non-metal or metalloid to those atoms.", "Electrons between the atoms, as in an electride, count as an atom's unless the density has a maximum there."], "values": {"mean_charges_e": {"Ca": 1.4, "Ni": -0.53, "In": -0.04}, "charges_of_unlike_sites_e": {"In1": 0.1, "In2": -0.11}, "mean_basin_volumes_Å3": {"Ca": 19.4, "Ni": 15.4, "In": 25.5}}, "structure": {"cell": {"a": 8.725, "c": 4.239}, "sites": [["Ca", "1a", 0, 0, 0], ["Ni", "2c", "1/3", "2/3", 0], ["In", "3f", 0.5, 0, 0], ["In", "6m", 0.2053, 0.4106, 0.5]], "relaxed_in": "r²SCAN", "starting_structure": "a guess, made by putting other elements into a structure that a learned potential had relaxed, and scaling its cell"}, "ground_state": {"method": "r²SCAN", "program": "our DFT code", "energy_above_hull_meV_per_atom": 71, "magnetic_order": "none"}, "run_times": {"this_property": ["Our DFT code, r²SCAN single point with Bader charges (12 atoms, 432 k-points): 41 s on 4 vCPUs (AMD EPYC)."]}}